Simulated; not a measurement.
{"material": "P2₁/c Pt₅Se₄(001) on F-43m InSb(110)", "family": "metals on semiconductors and insulators", "design": {"substrate": "InSb", "film": "Pt5Se4", "fit": 1}, "method": "One abrupt interface between two stoichiometric slabs in vacuum, at 0 K, with the film strained to the substrate. Indices are on the axes of each space group's standard setting. Each crystal was relaxed beforehand in r²SCAN+rVV10 in VASP. The learned potential PET-MAD ranked its faces and endings, and with D3 chose the arrangement, and but for magnetic metals and some other magnets set the film's thinning and inner displacements and each slab's far face, which DFT holds as they are. r²SCAN+rVV10 in our DFT code (PAW, 480 eV, dipole correction) relaxed up to 6 Å on each side of the interface, and the same atoms of each slab alone, for up to three pairs of endings. The values are those of the pair with the highest work of separation less the cost of its two cuts, which is the potential's less what the bare slabs gain in DFT. Band edges are those of the unstrained bulk crystals in HSE06, plus any spin–orbit shift from r²SCAN in VASP, lined up by the atoms' potentials in each slab's middle, and followed to the interface along any field there.", "check_against_measurements": {"summary": "The barriers were compared with published measurements on 249 pairs, whatever face was measured and with a pair's two barriers related by its measured gap, and were 0.45 eV off for electrons and 0.53 for holes (root mean square), with the largest misses on wide gaps. Their differences between two substrates under one metal beat predicting none, though for electrons only narrowly without the gaps of over 5 eV, but those between two metals on one substrate didn't: they were 0.44 eV off against 0.38, though 70% of those measured at 0.2 eV or more had the right sign. The works were compared with those of 62 pairs, mostly from liquid drops on ceramics or glass and then raised by 28% (the median by which the solid metals' calculated surface energies exceed their liquids' measured surface tensions), and were 0.76 J/m² too high on average, most of all on nitrides, SiC and diamond, and their differences were worse than predicting none (1.04 against 0.54 J/m²). The dipole is unchecked. Where two metals' barriers were calculated to differ by 0.65 eV or more, the measured difference was typically a third of that, so a ranking of metals is the calculation's, and may not hold in real contacts. The 25 electron barriers that were calculated at 0.6 eV or less, with 1.5 eV or more for holes, were 0.5 eV too low on average. About a fifth of the library was added after this comparison: most of its magnets, ordered alloys and semimetals, every crystal of over 24 atoms, and those with Pr, Nd or a noble gas. Eleven electron barriers with those metals, seven of them Cr's, were then 0.77 eV off, or 0.43 without Cr on BN, which was 2.2 eV too low. Three more were stopped unfinished.", "properties": {"electron barrier": {"bar": "missed, with an error in a change of substrate of 0.63 eV, against a bar of 0.40 and 1.31 for predicting no change", "least_change_taken_as_resolved": "0.65 eV"}, "hole barrier": {"bar": "missed, with an error in a change of substrate of 0.80 eV, against a bar of 0.40 and 1.71 for predicting no change", "least_change_taken_as_resolved": "0.8 eV"}}, "failed": {"a barrier's change between two metals on one substrate": "an error of 0.44 eV, against a bar of 0.40 and 0.38 for predicting no change", "work of separation": "an error in a change of 1.04 J/m², against a bar of 0.45 and 0.54 for predicting no change"}}, "known_limit": "Against measurements of liquid metals on crystals with a gap, this method's works of separation did worse than predicting no change. They are those of ideal, clean faces, and can be many times the measured ones, above all on diamond, SiC and nitrides. Our DFT code often warns that a k-mesh, which is shifted off Γ, lacks the crystal's symmetry. For 107 bulk crystals with that warning, the HSE06 gaps were within 0.1 eV of VASP's. Its effect on the slabs is untested.", "warnings": ["Nothing tests how far the two crystals would react in time, or whether this interface could be grown. Other faces, endings or oxygen contents can give very different values."], "caution": "Some of these results are doubtful; see the notes after them.", "substrate": {"formula": "InSb", "space_group": "F-43m", "lattice_lengths_A": [6.528, 6.528, 6.528], "face": "(110)", "cells_in_the_ending": 1, "outer_planes_before_relaxing": "InSb, InSb at 2.3 Å", "on_the_relaxed_bare_face": "each element's outermost atom lies at a depth of 0.0 Å for Sb and 0.8 Å for In", "hse06_gap_eV": 0.09, "r2scan_rvv10_gap_without_spin_orbit_coupling_eV": 0.09, "spin_orbit_coupling_included": true, "bare_ionisation_energy_eV": 4.59, "bare_electron_affinity_eV": 4.5}, "film": {"formula": "Pt5Se4", "space_group": "P2_1/c", "lattice_lengths_A": [6.603, 4.636, 11.174], "face": "(001)", "cells_in_the_ending": 1, "outer_planes_before_relaxing": "Pt, Se₂ at 0.3 Å, Pt₃ at 1.9 Å", "on_the_relaxed_bare_face": "each element's outermost atom lies at a depth of 0.0 Å for Pt and 0.0 Å for Se", "note": "The lattice lengths are the unstrained crystal's, and the bare levels the strained film's.", "bare_work_function_eV": 5.31}, "fit": "1 cell of Pt₅Se₄(001) on 1 of InSb(110), with [010] along [1-10], in 30.1 Å² and 47 atoms; the film is strained by −0.4% and −1.1% in the plane and +0.9% along its normal", "values": {"electron_barrier_eV": 0.0, "hole_barrier_eV": 0.09, "work_of_separation_J_per_m2": 0.83, "shortest_distance_across_A": 2.64, "interface_dipole_eV": 0.81}, "standard_errors": {"electron_barrier_eV": 0.2, "hole_barrier_eV": 0.2, "interface_dipole_eV": 0.2}, "definitions": {"electron_barrier_eV": "The substrate's conduction edge less the Fermi level.", "hole_barrier_eV": "The Fermi level less the substrate's valence edge.", "work_of_separation_J_per_m2": "The energy to part the interface into two relaxed slabs, with the film still strained.", "shortest_distance_across_A": "The shortest distance between an atom of the substrate and one of the film.", "interface_dipole_eV": "How far joining raises the film's levels against the substrate's, from where a common vacuum level puts them.", "standard_errors": "Rough allowances for tied endings, a field in a slab, charge in r²SCAN's bands or a semimetal's gap on the k-mesh. They aren't statistical, and leave out the method's own error."}, "search": ["the learned potential PET-MAD, with D3's dispersion, relaxed 32 placings, and has a work of separation of 0.98 J/m² for this one", "InSb ends, before relaxing and in one cell of its face, in InSb, InSb at 2.3 Å", "Pt₅Se₄ ends, before relaxing and in one cell of its face, in Pt, Se₂ at 0.3 Å, Pt₃ at 1.9 Å"], "other_endings": [], "bonding": "shortest distance across 2.64 Å (Pt–Sb, the film's atom first); contacts within 1.17 times their covalent radii and 0.7 Å of both atoms' shortest: Pt–Sb 3.3 per nm² at 2.64 Å, Pt–In 3.3 per nm² at 2.78 Å", "structure": {"cell_A": [[4.616, 0.0, 0.0], [0.0, 6.528, 0.0], [0.0, 0.0, 51.2]], "symbols": "In Sb In Sb In Sb In Sb In Sb In Sb In Sb In Sb In Sb In Sb Pt Se Se Pt Pt Pt Se Se Pt Pt Se Se Pt Pt Pt Se Se Pt Pt Se Se Pt Pt Pt Se Se Pt", "substrate_atoms": 20, "positions_from_the_learned_potential_A": [[2.3, 3.73, 7.58], [0.0, 5.1, 6.76], [0.01, 6.47, 9.26], [2.31, 1.58, 9.35], [2.31, 3.26, 11.63], [0.0, 4.9, 11.63], [0.0, 0.0, 13.94], [2.31, 1.63, 13.94], [2.31, 3.26, 16.24], [0.0, 4.9, 16.24], [0.0, 0.0, 18.55], [2.31, 1.63, 18.55], [2.31, 3.26, 20.86], [0.0, 4.9, 20.86], [0.0, 0.0, 23.17], [2.31, 1.63, 23.17], [2.43, 3.28, 25.45], [0.08, 4.87, 25.46], [4.42, 0.11, 27.6], [2.03, 1.77, 27.77], [0.15, 0.76, 44.44], [1.54, 2.72, 44.43], [3.36, 5.32, 44.34], [3.18, 1.87, 42.75], [1.74, 6.18, 42.7], [0.15, 4.05, 42.78], [0.0, 0.58, 41.18], [1.84, 3.18, 41.18], [3.25, 5.12, 40.85], [0.95, 1.86, 39.15], [4.17, 3.83, 38.84], [2.33, 6.42, 38.77], [2.46, 2.96, 37.27], [4.0, 0.8, 37.24], [0.92, 5.16, 37.21], [1.06, 1.7, 35.71], [3.82, 4.29, 35.64], [2.43, 6.26, 35.33], [0.11, 3.02, 33.64], [1.53, 4.96, 33.33], [3.37, 1.02, 33.26], [3.22, 4.11, 31.73], [1.65, 1.98, 31.78], [0.21, 6.29, 31.71], [0.05, 2.87, 30.17], [1.83, 5.43, 30.03], [3.26, 0.88, 29.93]], "relaxed_positions_A": [[2.3, 3.73, 7.58], [0.0, 5.1, 6.76], [0.01, 6.47, 9.26], [2.31, 1.58, 9.35], [2.31, 3.26, 11.63], [0.0, 4.9, 11.63], [0.0, 0.0, 13.94], [2.31, 1.63, 13.94], [2.31, 3.26, 16.24], [0.0, 4.9, 16.24], [0.0, 0.0, 18.55], [2.31, 1.63, 18.55], [2.31, 3.26, 20.86], [0.0, 4.9, 20.86], [0.0, 0.0, 23.17], [2.31, 1.63, 23.17], [2.4, 3.29, 25.43], [0.07, 4.88, 25.47], [4.47, 0.16, 27.58], [2.11, 1.78, 27.77], [0.15, 0.76, 44.51], [1.54, 2.72, 44.5], [3.36, 5.32, 44.41], [3.18, 1.87, 42.81], [1.74, 6.18, 42.77], [0.15, 4.04, 42.84], [0.0, 0.58, 41.25], [1.84, 3.18, 41.25], [3.25, 5.12, 40.92], [0.95, 1.86, 39.22], [4.17, 3.83, 38.91], [2.32, 6.42, 38.83], [2.46, 2.96, 37.33], [4.0, 0.8, 37.3], [0.91, 5.16, 37.28], [1.06, 1.7, 35.78], [3.82, 4.29, 35.71], [2.43, 6.26, 35.4], [0.11, 3.05, 33.71], [1.51, 5.0, 33.39], [3.35, 1.06, 33.34], [3.2, 4.13, 31.81], [1.64, 1.99, 31.84], [0.18, 6.34, 31.79], [0.04, 2.91, 30.27], [1.83, 5.48, 30.11], [3.28, 0.91, 29.98]], "largest_force_eV_per_A": 0.014}, "notes_on_the_results": {"warnings": ["r²SCAN inverts InSb's bands, at least with spin–orbit coupling, so its shifts are those of its p and s levels at Γ, which were told apart once beforehand. Its edges are less sure for that.", "The Fermi level has reached r²SCAN's own conduction band, whose carriers hold it back, so the barriers are less sure. The edges are read just behind the relaxed atoms."]}, "run_times": ["structure search with the learned potential PET-MAD and D3 (47 atoms): 155 s on 16 vCPUs (AMD EPYC).", "r²SCAN+rVV10 potentials and edges of a bulk crystal in our DFT code (2 atoms): 5 s on 16 vCPUs (AMD EPYC).", "HSE06 band edges of a bulk crystal in our DFT code (2 atoms): 6 s on 16 vCPUs (AMD EPYC).", "r²SCAN+rVV10 relaxation of a slab in our DFT code, 3 runs (20 to 47 atoms): 67 to 137 s each on 16 vCPUs (AMD EPYC).", "r²SCAN+rVV10 single point of a slab in our DFT code, 3 runs (20 to 47 atoms): 44 to 154 s each on 16 vCPUs (AMD EPYC)."]}